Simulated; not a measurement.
{"title": "Ordered monolayers of R–PO(OH)₂ (R = 1H,1H,2H,2H-perfluorodecyl) on bare GaN(10-10)", "method": "Plane-wave PAW DFT in VASP 6.6.1, at 0 K with no vibrations. rev-vdW-DF2 relaxed the structures, and r²SCAN+rVV10, optB88-vdW and BEEF-vdW are single points on those. The three vdW-DFs use VASP's recommended PAW datasets at 500 eV, and r²SCAN+rVV10 harder ones at 600 eV. The single points have real-space projectors, a dipole correction and on a metal a finer mesh of k-points than the relaxations. Smearing is Gaussian, of 0.15 eV on a metal and otherwise 0.03, and energies are extrapolated to none. At each density, rigid molecules with extended chains were packed from random starts, the learned potential PET-MAD-S with D3 relaxed and varied the best of those, and DFT relaxed the lowest few. The free molecule is the lowest of up to four conformers, with its chain extended. A second search on the potential began from the lowest arrangements of the heads and their protons that it had found with ethyl tails.", "known_errors": "This kind of calculation missed our marks against measured monolayers, each of which was compared at its measured density, or else at the one with the lowest energy per molecule. For 33 layers the change of work function was off by 0.5 to 0.6 eV (69 to 87%, by the functional), mostly too negative, which is about as poor as guessing one value. Only 8 of those were measured from a clean face, and there rev-vdW-DF2 was off by 0.4 eV (56%). The tilts of 22 were off by 23° (109%), mostly too large. The thicknesses of 13 were off by 18%, and the densities of 18 by 19%, both mostly too small. The energies are unchecked. A second, harder search of 55 random layers found a packing over 0.1 eV lower for 3 of them, by up to 0.3 eV (16%). It moved their changes of work function, which depend strongly on the packing, by about 0.14 eV (12%) on average, and by up to 1.6 eV. Finer k-points moved 16 layers' energies by at most 0.02 eV (0.3% on average). The layer is a perfect crystal with at most three molecules in its cell, on a flat face. So small a cell can space the heads unevenly, which overstates a layer's crowding. A real layer has disordered chains, domains and pinholes, and may rebuild the face, as thiolates do on Cu, Ag and Au by binding adatoms. The search started from the stated form of the head, with acidic protons free to move, so another form may be lower. No barrier to forming the layer, or to its falling apart, was calculated. The energies leave out the entropy that a gas loses on binding, and any solvent, so they don't by themselves say which density forms. ", "face": {"name": "bare GaN(10-10)", "made": "The slab was cut from the bulk crystal, with 4 bilayers and a bare, relaxed back. The lowest 2 are held. It keeps the lattice constants of r²SCAN+rVV10, and was relaxed again in each layer's own cell."}, "molecule": {"formula": "C₁₀H₆F₁₇O₃P", "smiles": "OP(=O)(O)CCC(F)(F)C(F)(F)C(F)(F)C(F)(F)C(F)(F)C(F)(F)C(F)(F)C(F)(F)F", "R": "1H,1H,2H,2H-perfluorodecyl"}, "equation": "R–PO(OH)₂ → RPO₃H* + H*", "notation": "* marks what is on the face, and a negative energy is downhill from the clean face and the gas. The H* is on one of the face's anions. A tilt is from the face's normal, and the thickness runs from the clean face's highest atom to each molecule's highest, both other than H, and is averaged over the cell's molecules. The change of work function is that of the vacuum level over the face, against that under the slab. It leaves out band bending.", "layers": [{"molecules_per_nm²": 3.04, "area_per_molecule_Å²": 32.9, "molecules_in_the_cell": 1, "k_points": "3×3", "energy_of_the_equation_per_molecule_eV": {"rev-vdW-DF2": -5.83, "r²SCAN+rVV10": -6.39, "optB88-vdW": -6.47, "BEEF-vdW": -5.73}, "energy_per_area_in_rev-vdW-DF2_eV_per_nm²": -17.7, "change_of_work_function_eV": {"rev-vdW-DF2": 2.31, "r²SCAN+rVV10": 2.46, "optB88-vdW": 2.34, "BEEF-vdW": 2.51}, "tilt_of_each_tail_degrees": [41], "thickness_Å": 13.9, "gauche_bonds_within_the_cell's_tails": 0, "each_molecule's_bonds_to_the_face_Å": ["O–Ga 1.84, O–Ga 1.85"], "packings_relaxed_with_the_potential": 240, "DFT's_other_packings_above_it_eV_per_molecule": [0.03, 0.04], "notes_on_the_results": {"doubts": ["Protons moved as it relaxed. In each cell the molecules have given 2 to the face, where by the equation they give 1. The values are of the relaxed structure."]}}, {"molecules_per_nm²": 2.43, "area_per_molecule_Å²": 41.1, "molecules_in_the_cell": 2, "k_points": "1×3", "energy_of_the_equation_per_molecule_eV": {"rev-vdW-DF2": -5.69, "r²SCAN+rVV10": -6.27, "optB88-vdW": -6.34, "BEEF-vdW": -5.53}, "energy_per_area_in_rev-vdW-DF2_eV_per_nm²": -13.9, "change_of_work_function_eV": {"rev-vdW-DF2": 1.27, "r²SCAN+rVV10": 1.39, "optB88-vdW": 1.29, "BEEF-vdW": 1.43}, "tilt_of_each_tail_degrees": [57, 56], "thickness_Å": 11.1, "gauche_bonds_within_the_cell's_tails": 1, "each_molecule's_bonds_to_the_face_Å": ["O–Ga 1.84, O–Ga 1.85", "O–Ga 1.84, O–Ga 1.86"], "packings_relaxed_with_the_potential": 479, "DFT's_other_packings_above_it_eV_per_molecule": [0.02, 0.04, 0.13], "notes_on_the_results": {"doubts": ["Protons moved as it relaxed. In each cell the molecules have given 4 to the face, where by the equation they give 2. The values are of the relaxed structure."]}}, {"molecules_per_nm²": 2.03, "area_per_molecule_Å²": 49.3, "molecules_in_the_cell": 1, "k_points": "2×3", "energy_of_the_equation_per_molecule_eV": {"rev-vdW-DF2": -5.8, "r²SCAN+rVV10": -6.37, "optB88-vdW": -6.38, "BEEF-vdW": -5.63}, "energy_per_area_in_rev-vdW-DF2_eV_per_nm²": -11.8, "change_of_work_function_eV": {"rev-vdW-DF2": 0.59, "r²SCAN+rVV10": 0.69, "optB88-vdW": 0.61, "BEEF-vdW": 0.73}, "tilt_of_each_tail_degrees": [63], "thickness_Å": 10.8, "gauche_bonds_within_the_cell's_tails": 0, "each_molecule's_bonds_to_the_face_Å": ["O–Ga 1.84, O–Ga 1.86"], "packings_relaxed_with_the_potential": 236, "DFT's_other_packings_above_it_eV_per_molecule": [0.07, 0.08], "notes_on_the_results": {"doubts": ["Protons moved as it relaxed. In each cell the molecules have given 2 to the face, where by the equation they give 1. The values are of the relaxed structure."]}}], "between_the_densities": {"molecules_per_nm²_with_the_lowest_energy_per_molecule": {"rev-vdW-DF2": 3.04, "r²SCAN+rVV10": 3.04, "optB88-vdW": 3.04, "BEEF-vdW": 3.04}, "one_density_is_within_0.05_eV_of_the_lowest_in_every_method": true, "energy_of_each_added_molecule_eV": {"from 2.03 to 2.43 per nm²": {"rev-vdW-DF2": -5.1, "r²SCAN+rVV10": -5.8, "optB88-vdW": -6.1, "BEEF-vdW": -5.1}, "from 2.43 to 3.04 per nm²": {"rev-vdW-DF2": -6.4, "r²SCAN+rVV10": -6.9, "optB88-vdW": -7.0, "BEEF-vdW": -6.5}}, "note": "An added molecule's energy is a small difference between two layers, which magnifies their errors several times."}, "structure_of_one_layer": {"molecules_per_nm²": 3.04, "cell_Å": [[5.584, 3.032, 0.0], [-2.469, 4.547, 0.0], [0.0, 0.0, 42.0]], "atoms_Å": ["Ga 4.11 2.42 1.25 held", "N 3.26 3.99 1.00 held", "Ga -1.23 2.26 1.80 held", "N -2.16 3.97 1.88 held", "Ga -0.01 0.02 3.78 held", "N -0.94 1.72 3.73 held", "Ga 0.16 3.03 4.62 held", "N -0.77 4.75 4.65 held", "Ga -1.08 5.31 6.51", "N 0.45 2.47 6.49", "Ga -1.23 2.28 7.45", "N -2.17 4.00 7.47", "Ga -2.48 4.57 9.33", "N -0.93 1.72 9.33", "Ga 0.20 3.04 10.21", "N -0.75 4.73 10.17", "Ga 1.32 0.90 1.25 held", "N 0.46 2.48 1.00 held", "Ga 1.56 3.78 1.80 held", "N 0.64 5.49 1.88 held", "Ga 2.78 1.54 3.78 held", "N 1.86 3.24 3.73 held", "Ga 2.95 4.55 4.62 held", "N 2.02 6.26 4.65 held", "Ga 1.72 6.83 6.51", "N 3.26 4.00 6.49", "Ga 1.56 3.79 7.39", "N 0.63 5.50 7.41", "Ga 0.32 6.07 9.25", "N 1.86 3.22 9.22", "Ga 2.92 4.53 10.19", "N 2.02 6.24 10.16", "O 0.67 2.67 11.96", "P 2.10 2.82 12.64", "O 2.86 1.52 12.59", "O 2.92 3.98 11.94", "C 1.74 3.47 14.29", "C 2.86 4.36 14.82", "C 2.50 4.91 16.18", "F 2.35 3.88 17.09", "F 1.29 5.59 16.13", "C 3.56 5.92 16.74", "F 4.79 5.31 16.66", "F 3.58 7.01 15.90", "C 3.33 6.41 18.21", "F 3.32 5.32 19.03", "F 2.11 7.03 18.26", "C 4.42 7.41 18.75", "F 5.63 6.79 18.69", "F 4.44 8.52 17.95", "C 4.19 7.88 20.24", "F 2.96 8.48 20.32", "F 4.19 6.77 21.04", "C 5.27 8.88 20.79", "F 5.24 10.01 20.02", "F 6.50 8.30 20.68", "C 5.06 9.30 22.28", "F 3.83 9.87 22.43", "F 5.14 8.20 23.08", "C 6.11 10.33 22.83", "F 7.36 9.81 22.80", "F 6.10 11.48 22.11", "F 5.79 10.62 24.11", "H -0.78 5.06 11.16", "H 1.56 2.61 14.96", "H 0.81 4.05 14.20", "H 3.03 5.20 14.14", "H 3.81 3.81 14.93", "H 1.76 6.42 11.15"]}, "run_times": ["rev-vdW-DF2 relaxation of a molecule in VASP, with the learned potential PET-MAD-S choosing the steps, 3 runs (37 atoms): 749 to 2,086 s each on 32 vCPUs (AMD EPYC).", "single points of a molecule in VASP, in rev-vdW-DF2, optB88-vdW, BEEF-vdW (37 atoms): 1,159 s on 32 vCPUs (AMD EPYC).", "single points of a molecule in VASP, in r²SCAN+rVV10 (37 atoms): 684 s on 32 vCPUs (AMD EPYC).", "search over packings with the learned potential PET-MAD-S and D3, 20 runs (45 to 85 atoms): 192 to 740 s each on 16 vCPUs (AMD EPYC, Intel Xeon).", "rev-vdW-DF2 relaxation in VASP, with the learned potential PET-MAD-S choosing the steps, 13 runs (69 to 154 atoms): 384 to 2,859 s each on 32 vCPUs (AMD EPYC, Intel Xeon).", "rev-vdW-DF2 relaxation in VASP, with the learned potential PET-MAD-S choosing the steps, 5 runs (32 to 48 atoms): 340 to 1,324 s each on 16 vCPUs (AMD EPYC, Intel Xeon).", "single points in VASP, in rev-vdW-DF2, optB88-vdW, BEEF-vdW, 4 runs (69 to 154 atoms): 610 to 2,207 s each on 32 vCPUs (AMD EPYC, Intel Xeon).", "single points in VASP, in r²SCAN+rVV10, 6 runs (32 to 154 atoms): 812 to 8,549 s each on 32 vCPUs (AMD EPYC, Intel Xeon).", "single points in VASP, in rev-vdW-DF2, with spin, 3 runs (69 to 154 atoms): 361 to 1,272 s each on 32 vCPUs (AMD EPYC, Intel Xeon).", "single points in VASP, in rev-vdW-DF2, optB88-vdW, BEEF-vdW, 2 runs (32 to 48 atoms): 647 to 1,354 s each on 16 vCPUs (AMD EPYC).", "search over packings with the learned potential PET-MAD-S and D3, 10 runs (106 to 154 atoms): 940 to 2,195 s each on 32 vCPUs (AMD EPYC, Intel Xeon)."]}